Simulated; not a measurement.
{"series": "Ordered monolayers: R–PO(OH)₂ → RPO₃H* + H*; bare monoclinic ZrO₂(001); 2.48 molecules per nm²", "what_changes": "the tail", "about": "These values are gathered from the members' own records, and the series may have further members that aren't given here. A pair of members is compared in the methods that have both. The methods disagree on it if two put it in opposite orders, each by more than any stated margin, and it's otherwise too close to tell if one is within that margin. Signs are counted likewise. A percentage is null where the mean size is within the margin. Agreement between methods doesn't show that they're right.", "quantities": [{"quantity": "the energy of the equation, per molecule, in eV", "methods_and_checks": ["Plane-wave PAW DFT in VASP 6.6.1, at 0 K with no vibrations. rev-vdW-DF2 relaxed the structures, and r²SCAN+rVV10, optB88-vdW and BEEF-vdW are single points on those. These calculations missed our marks against measured monolayers, as their changes of work function are off by 69 to 87%, mostly too negative, and their energies are unchecked. A second, harder search of 55 random layers found a packing over 0.1 eV lower for 3 of them, by up to 0.3 eV (16%). It moved their changes of work function, which depend strongly on the packing, by about 0.14 eV (12%) on average, and by up to 1.6 eV."], "members": [{"member": "R = butyl", "note": "Protons moved as it relaxed. In each cell the molecules have given 4 to the face, where by the equation they give 2. The values are of the relaxed structure. One of the face's O has moved by 2.8 Å under the layer, and the values include that change of the face.", "rev-vdW-DF2": -3.76, "r²SCAN+rVV10": -4.18, "optB88-vdW": -4.04, "BEEF-vdW": -2.88}, {"member": "R = phenyl", "note": "Protons moved as it relaxed. In each cell the molecules have given 4 to the face, where by the equation they give 2. The values are of the relaxed structure. One of the face's O has moved by 2.8 Å under the layer, and the values include that change of the face.", "rev-vdW-DF2": -3.76, "r²SCAN+rVV10": -4.21, "optB88-vdW": -4.03, "BEEF-vdW": -2.91}, {"member": "R = octyl", "note": "Protons moved as it relaxed. In each cell the molecules have given 4 to the face, where by the equation they give 2. The values are of the relaxed structure. One of the face's O has moved by 2.8 Å under the layer, and the values include that change of the face.", "rev-vdW-DF2": -4.0, "r²SCAN+rVV10": -4.42, "optB88-vdW": -4.4, "BEEF-vdW": -3.13}, {"member": "R = 1H,1H,2H,2H-perfluorodecyl", "note": "Protons moved as it relaxed. In each cell the molecules have given 4 to the face, where by the equation they give 2. The values are of the relaxed structure. One of the face's O has moved by 2.8 Å under the layer, and the values include that change of the face.", "rev-vdW-DF2": -4.21, "r²SCAN+rVV10": -4.78, "optB88-vdW": -4.82, "BEEF-vdW": -3.55}, {"member": "R = dodecyl", "note": "Protons moved as it relaxed. In each cell the molecules have given 4 to the face, where by the equation they give 2. The values are of the relaxed structure. One of the face's O has moved by 2.8 Å under the layer, and the values include that change of the face.", "rev-vdW-DF2": -4.34, "r²SCAN+rVV10": -4.77, "optB88-vdW": -4.89, "BEEF-vdW": -3.35}, {"member": "R = octadecyl", "note": "Protons moved as it relaxed. In each cell the molecules have given 4 to the face, where by the equation they give 2. The values are of the relaxed structure. One of the face's O has moved by 2.9 Å under the layer, and the values include that change of the face.", "rev-vdW-DF2": -4.85, "r²SCAN+rVV10": -5.3, "optB88-vdW": -5.61, "BEEF-vdW": -3.64}], "agreement": {"margin": 0.1, "all methods": {"on_each_member's_sign": {"agree": 6, "disagree": 0}, "on_each_pair's_order": {"agree": 12, "disagree": 1, "too_close_to_tell": 2}}, "r²SCAN+rVV10 against rev-vdW-DF2": {"on_each_member's_sign": {"agree": 6, "disagree": 0}, "on_each_pair's_order": {"agree": 13, "disagree": 0, "too_close_to_tell": 2}, "mean_difference": -0.457, "mean_absolute_difference_as_percent_of_the_mean_size": 11.0, "mean_absolute_difference_in_changes_between_members_as_percent_of_their_mean_size": 11.6}, "optB88-vdW against rev-vdW-DF2": {"on_each_member's_sign": {"agree": 6, "disagree": 0}, "on_each_pair's_order": {"agree": 13, "disagree": 0, "too_close_to_tell": 2}, "mean_difference": -0.478, "mean_absolute_difference_as_percent_of_the_mean_size": 11.5, "mean_absolute_difference_in_changes_between_members_as_percent_of_their_mean_size": 48.5}, "BEEF-vdW against rev-vdW-DF2": {"on_each_member's_sign": {"agree": 6, "disagree": 0}, "on_each_pair's_order": {"agree": 12, "disagree": 1, "too_close_to_tell": 2}, "mean_difference": 0.91, "mean_absolute_difference_as_percent_of_the_mean_size": 21.9, "mean_absolute_difference_in_changes_between_members_as_percent_of_their_mean_size": 43.0}}}, {"quantity": "the change of work function, in eV", "methods_and_checks": ["Plane-wave PAW DFT in VASP 6.6.1, at 0 K with no vibrations. rev-vdW-DF2 relaxed the structures, and r²SCAN+rVV10, optB88-vdW and BEEF-vdW are single points on those. These calculations missed our marks against measured monolayers, as their changes of work function are off by 69 to 87%, mostly too negative, and their energies are unchecked. A second, harder search of 55 random layers found a packing over 0.1 eV lower for 3 of them, by up to 0.3 eV (16%). It moved their changes of work function, which depend strongly on the packing, by about 0.14 eV (12%) on average, and by up to 1.6 eV."], "members": [{"member": "R = butyl", "note": "Protons moved as it relaxed. In each cell the molecules have given 4 to the face, where by the equation they give 2. The values are of the relaxed structure. One of the face's O has moved by 2.8 Å under the layer, and the values include that change of the face.", "rev-vdW-DF2": -2.08, "r²SCAN+rVV10": -2.1, "optB88-vdW": -2.08, "BEEF-vdW": -1.99}, {"member": "R = phenyl", "note": "Protons moved as it relaxed. In each cell the molecules have given 4 to the face, where by the equation they give 2. The values are of the relaxed structure. One of the face's O has moved by 2.8 Å under the layer, and the values include that change of the face.", "rev-vdW-DF2": -2.33, "r²SCAN+rVV10": -2.36, "optB88-vdW": -2.34, "BEEF-vdW": -2.24}, {"member": "R = octyl", "note": "Protons moved as it relaxed. In each cell the molecules have given 4 to the face, where by the equation they give 2. The values are of the relaxed structure. One of the face's O has moved by 2.8 Å under the layer, and the values include that change of the face.", "rev-vdW-DF2": -2.08, "r²SCAN+rVV10": -2.1, "optB88-vdW": -2.08, "BEEF-vdW": -1.99}, {"member": "R = 1H,1H,2H,2H-perfluorodecyl", "note": "Protons moved as it relaxed. In each cell the molecules have given 4 to the face, where by the equation they give 2. The values are of the relaxed structure. One of the face's O has moved by 2.8 Å under the layer, and the values include that change of the face.", "rev-vdW-DF2": -0.67, "r²SCAN+rVV10": -0.68, "optB88-vdW": -0.67, "BEEF-vdW": -0.58}, {"member": "R = dodecyl", "note": "Protons moved as it relaxed. In each cell the molecules have given 4 to the face, where by the equation they give 2. The values are of the relaxed structure. One of the face's O has moved by 2.8 Å under the layer, and the values include that change of the face.", "rev-vdW-DF2": -2.07, "r²SCAN+rVV10": -2.09, "optB88-vdW": -2.07, "BEEF-vdW": -1.99}, {"member": "R = octadecyl", "note": "Protons moved as it relaxed. In each cell the molecules have given 4 to the face, where by the equation they give 2. The values are of the relaxed structure. One of the face's O has moved by 2.9 Å under the layer, and the values include that change of the face.", "rev-vdW-DF2": -1.86, "r²SCAN+rVV10": -1.87, "optB88-vdW": -1.86, "BEEF-vdW": -1.78}], "agreement": {"margin": 0.3, "all methods": {"on_each_member's_sign": {"agree": 6, "disagree": 0}, "on_each_pair's_order": {"agree": 6, "disagree": 0, "too_close_to_tell": 9}}, "r²SCAN+rVV10 against rev-vdW-DF2": {"on_each_member's_sign": {"agree": 6, "disagree": 0}, "on_each_pair's_order": {"agree": 6, "disagree": 0, "too_close_to_tell": 9}, "mean_difference": -0.0183, "mean_absolute_difference_as_percent_of_the_mean_size": 1.0, "mean_absolute_difference_in_changes_between_members_as_percent_of_their_mean_size": 1.4}, "optB88-vdW against rev-vdW-DF2": {"on_each_member's_sign": {"agree": 6, "disagree": 0}, "on_each_pair's_order": {"agree": 6, "disagree": 0, "too_close_to_tell": 9}, "mean_difference": -0.00167, "mean_absolute_difference_as_percent_of_the_mean_size": 0.1, "mean_absolute_difference_in_changes_between_members_as_percent_of_their_mean_size": 0.6}, "BEEF-vdW against rev-vdW-DF2": {"on_each_member's_sign": {"agree": 6, "disagree": 0}, "on_each_pair's_order": {"agree": 6, "disagree": 0, "too_close_to_tell": 9}, "mean_difference": 0.0867, "mean_absolute_difference_as_percent_of_the_mean_size": 4.7, "mean_absolute_difference_in_changes_between_members_as_percent_of_their_mean_size": 0.9}}}]}